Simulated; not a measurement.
{"film": "amorphous InGaZnO₄ of low density (5.24 g/cm³)", "defect": "an added O₂ molecule", "series": "O₂ molecules in amorphous InGaZnO₄ of low density (5.24 g/cm³), from site to site", "method": "Plane-wave PAW DFT in our DFT code, at the one k-point (¼, ¼, ¼) and at the film's own fixed lattice. r²SCAN found the structures, with the middle of a smooth cutoff at 330 eV in the searches and then at 540 eV. HSE06, DD-PBE0 and HISS are single points at those structures, at 510 eV. DD-PBE0 has 1/ε∞ = 0.307 of exact exchange, by the film's calculated ε∞, and HISS is a double range-separated hybrid. An even number of electrons was relaxed without spin, and then tested for a lower magnetic state in r²SCAN, but not in the hybrids. \"HSE06, relaxed\" is no single point, but has each structure converged again in HSE06. At each charge DFT relaxed starting structures about the site. Where a first round of those gave a form of the wanted sort, with an even number of electrons, a learned potential proposed more. The lowest form of that sort was taken, which needn't be the lowest in the cell. Where hops were searched, it then settled, step by step, into any lower minimum that it reaches with its charge kept, either over less than 0.2 eV or, if that minimum is no hop away, by a way no higher than its lowest hop. The film wasn't annealed about it. The two added O stay bonded: as a molecule at 0, a superoxide at −1 and a peroxide at −2. Unlike other even forms, the molecule was relaxed with spin, as a triplet, and has to keep at least 1.4 of its spin of 2 on its own atoms. Two separate added O may lie lower, and so may the charge −4, as two oxide ions. The first starts lay within about 3.5 Å of the chosen O, and were followed wherever they relaxed to. No dispersion correction was added, which would lower a molecule's energy in the film. Its turning and rattling are treated as harmonic vibrations, which is crude in a wide void. A hop moves the defect by over 1.5 Å, or changes which anions are bonded to each other. It keeps its charge all the way, and in r²SCAN has a barrier back of at least 0.15 eV. Ways on which the charge leaves for a band weren't aimed at, and don't count. A hop may only cross the void that it's in, and leaving that can take several times as much, so the lowest doesn't show how mobile it is. It starts beside its cell's widest void, so the barriers to leaving that are probably higher than those between narrower places. Only the triplet's moves to other voids were aimed at, and at most sites only to those in which the molecule has at least 1.6 of its spin. That shuts out narrow voids, and any where it shares its spin with the film's O. A way counts if it keeps 1.4 at every minimum, though it may have less at a saddle. Splitting, or bonding to the film's O as a singlet, may be easier. A hop's barrier is r²SCAN's highest saddle over the start, with no zero-point energy or correction for images. Where it has several, those within 0.1 eV of that one were tested too, and some lower ones, as where its prefactor is large. Its rate adds the waiting time over any of them that lengthens the wait by a quarter or more in some method. An untested one may still be the slowest. A rate is along that one way, and counts no time in any minimum but the start. A hop's end may fall further. A single hop may be undone, so these aren't the activation energies of diffusion. Climbing-image nudged elastic bands (NEBs) ran towards the likeliest neighbouring minima. A saddle was sought at each hump, and any that converged was relaxed down both sides, until saddles, or NEBs with no hump, joined the two ends, or a few rounds had run. The lowest hops found are given, with each sort of end in turn. Rates are from harmonic transition-state theory with quantum modes and no thermal expansion, times Skodje and Truhlar's tunnelling factor for a parabolic barrier. A prefactor is one saddle's rate divided by exp(−barrier/kT), so it includes the zero-point energy, which the barrier leaves out. Every method's rate has r²SCAN's prefactor, in which any other mode within 15 cm⁻¹ of zero counts as 15. The modes are the whole cell's, at the lower cutoff. Structures and charges are r²SCAN's. A way that was still unjoined after a few rounds of NEBs was dropped, unless those put it under every joined hop, in which case more were run. In, Ga and Zn count as bonded to O, F or N within 2.65, 2.35 and 2.5 Å, and to Cl within 0.35 more. Two anions are bonded within 2.1 Å, or 2.3 with Cl. A metal's count of O leaves out an added O₂. Its bond to O is broken or made if it passes that length by 0.15 Å on both sides.", "film's_making": "The film is modelled by 8 cubic, periodic and stoichiometric cells of 168 atoms, with no surface and no hydrogen of their own. A learned potential cooled each from a melt, at 10 K/ps from 1,900 to 700 K, in a swollen box that it then released, which left it less dense, with wider voids. r²SCAN relaxed the cells to zero pressure, though a cube keeps a shear stress of about 1 GPa, and aged them: it put a vacancy (neutral, and +2) or a proton at each O, or a hydride beside each metal atom, relaxed, undid that and relaxed again, and kept any form that was over 0.04 eV lower with no O–O or metal–metal bond. A wider search can still find lower ones. A sputtered or ALD film isn't made so, and its structure may differ.", "known_errors": "At 14 sites of seven such defects in two compositions, r²SCAN's search was repeated with about twice the starts and paths. Two, of F and Cl in an O's place, found lower starts and hadn't ended. Of the others' 14 lowest barriers, eight stayed within 0.05 eV, and six fell, by 3 to 23%, so a lower hop is often missed. Converged again in cells four times as large, in r²SCAN at the lower cutoff, 13 barriers moved by 0.06 eV (root mean square; 4% of their mean), and one of them by about 20%. Another, which moves 26 atoms, didn't converge there. At the same structures, 94 r²SCAN barriers, none of them O₂'s, differed in VASP by 0.05 eV (root mean square; 4% of their mean), and the oxide ion's by 9%. Against the RPA at the same structures, 131 barriers of F, Cl, N₂ and the oxide ion differed by 8% in r²SCAN, 4% in HSE06, 5% in DD-PBE0 and 14% in HISS (root mean squares, over their mean of 1.3 eV). These defects' prefactors weren't tested, and nor was the harmonic approximation.", "lab_check": "We know of no measured barrier or rate that is surely this defect's, so these values are unchecked.", "cell": {"atoms": "In24 Ga24 Zn24 O96", "side_Å": 13.43, "film's_density_g/cm³": 5.24}, "site": "cell 7, site 167, an O that was chosen beside its cell's widest void", "charges": [{"charge": "0", "start": {"it_is": "a triplet O₂ molecule", "bonds": ["O–O at 1.205 Å"], "its_anions": [{"atom": "O", "its_metals_(and_how_many_O_each_has)": "none", "Bader_charge_e": 0.0, "spin": 0.99}, {"atom": "O", "its_metals_(and_how_many_O_each_has)": "none", "Bader_charge_e": -0.01, "spin": 0.98}]}, "other_charges'_lowest_forms,_with_electrons_at_the_conduction_edge": {"−1": {"away_Å": 2.9, "over_this_start,_with_that_move_but_no_barrier_eV": {"r²SCAN": -0.23, "HSE06": -0.3, "DD-PBE0": -0.88, "HISS": -0.89}}, "−2": {"away_Å": 3.4, "over_this_start,_with_that_move_but_no_barrier_eV": {"r²SCAN": -0.05, "HSE06": -0.32, "DD-PBE0": -1.43, "HISS": -1.35, "HSE06, relaxed": -0.42}}}, "search": "36 relaxations at neighbouring places, 4 NEBs and 0 saddles, some of which may be the same", "hops": "None with a converged saddle, and its charge and spin kept all the way, was found within about 3.5 eV, which doesn't show that there is none.", "notes": ["It also shifts to and from a neighbouring place, over less than 0.2 eV and with too low a barrier back to count as a hop.", "In r²SCAN, HSE06, DD-PBE0, HISS and relaxed HSE06, another charge's lowest form lies under this one, so it may sooner change its charge in a film that has free electrons. Doing so in place may take more."]}], "note_on_the_runs": "A run of rough relaxations has up to four, with the time of all and the steps of the longest.", "run_times": ["rough r²SCAN relaxations of a search, in our DFT code, 9 runs (170 atoms): 1,072 to 4,695 s each on 8 vCPUs (AMD EPYC, AMD EPYC 9755, Intel Xeon).", "rough r²SCAN bands, with their saddles and descents, in our DFT code, 4 runs (170 atoms): 366 to 1,110 s each on 8 vCPUs (AMD EPYC, Intel Xeon)."]}